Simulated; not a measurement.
{"series": "Adsorption of oxidants on a free monolayer of WS₂", "what_changes": "the oxidant", "about": "These values are gathered from the members' own records, and the series may have further members that aren't given here. A pair of members is compared in the methods that have both. The methods disagree on it if two put it in opposite orders, each by more than any stated margin, and it's otherwise too close to tell if one is within that margin. Signs are counted likewise. A percentage is null where the mean size is within the margin. Agreement between methods doesn't show that they're right.", "quantities": [{"quantity": "adsorption energy, in eV", "methods_and_checks": ["Plane-wave PAW DFT, with one adsorbate in a periodic slab's cell. A learned potential proposed the poses, r²SCAN+rVV10 relaxed the best, and the other functionals took its lowest structure, which they relaxed again on metals and left as it was elsewhere, so another form may be lower in them. Each value is for the lowest structure found in which the adsorbate stays whole, counted from the clean slab and the free adsorbate, and is negative for binding. A member that reacted in every start, or in effect in its lowest structure, is missing. Reactions weren't searched for and no barrier was calculated, so a member with no remark on a lower product may be only metastable too. Members can also differ in their cell, as each one's coverage shows, and unlike surfaces in their slab's thickness and in how fully they're ended."], "members": [{"member": "H2O", "note": "0.7 per nm²; no bond to the surface; its class is unchecked against measurements", "r²SCAN+rVV10": -0.14, "rev-vdW-DF2": -0.13, "RPBE-D3": -0.15, "HSE06-D3": -0.17, "ωB97M-V": -0.14}, {"member": "O2", "note": "0.7 per nm²; no bond to the surface; its class is unchecked against measurements", "r²SCAN+rVV10": -0.11, "rev-vdW-DF2": -0.09, "RPBE-D3": -0.1, "HSE06-D3": -0.12, "ωB97M-V": -0.11}, {"member": "O3", "note": "0.7 per nm²; no bond to the surface; its class is unchecked against measurements", "r²SCAN+rVV10": -0.28, "rev-vdW-DF2": -0.26, "RPBE-D3": -0.21, "HSE06-D3": -0.19, "ωB97M-V": -0.17}, {"member": "CO2", "note": "0.7 per nm²; no bond to the surface; its class is unchecked against measurements", "r²SCAN+rVV10": -0.18, "rev-vdW-DF2": -0.15, "RPBE-D3": -0.18, "HSE06-D3": -0.23, "ωB97M-V": -0.2}], "agreement": {"margin": 0.05, "all methods": {"on_each_member's_sign": {"agree": 4, "disagree": 0}, "on_each_pair's_order": {"agree": 2, "disagree": 0, "too_close_to_tell": 4}}, "rev-vdW-DF2 against r²SCAN+rVV10": {"on_each_member's_sign": {"agree": 4, "disagree": 0}, "on_each_pair's_order": {"agree": 4, "disagree": 0, "too_close_to_tell": 2}, "mean_difference": 0.02, "mean_absolute_difference_as_percent_of_the_mean_size": 11.3, "mean_absolute_difference_in_changes_between_members_as_percent_of_their_mean_size": 10.9}, "RPBE-D3 against r²SCAN+rVV10": {"on_each_member's_sign": {"agree": 4, "disagree": 0}, "on_each_pair's_order": {"agree": 3, "disagree": 0, "too_close_to_tell": 3}, "mean_difference": 0.0175, "mean_absolute_difference_as_percent_of_the_mean_size": 12.7, "mean_absolute_difference_in_changes_between_members_as_percent_of_their_mean_size": 45.5}, "HSE06-D3 against r²SCAN+rVV10": {"on_each_member's_sign": {"agree": 4, "disagree": 0}, "on_each_pair's_order": {"agree": 2, "disagree": 0, "too_close_to_tell": 4}, "mean_difference": 0.0, "mean_absolute_difference_as_percent_of_the_mean_size": 25.4, "mean_absolute_difference_in_changes_between_members_as_percent_of_their_mean_size": 80.0}, "ωB97M-V against r²SCAN+rVV10": {"on_each_member's_sign": {"agree": 4, "disagree": 0}, "on_each_pair's_order": {"agree": 2, "disagree": 0, "too_close_to_tell": 4}, "mean_difference": 0.0225, "mean_absolute_difference_as_percent_of_the_mean_size": 18.3, "mean_absolute_difference_in_changes_between_members_as_percent_of_their_mean_size": 70.9}}}]}